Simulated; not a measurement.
{"formula": "SiAsSe3", "space_group": "R-3", "property": "effective masses", "method": {"name": "r²SCAN+rVV10 without spin–orbit coupling or phonons, as the bare bands' conductivity masses, averaged over each edge's carriers at 300 K", "program": "The DFT code and BoltzTraP2 26.3.1", "known_error": "In our tests against HSE06 with spin–orbit coupling, r²SCAN's mean masses were 8% off for the electrons of 12 semiconductors and 13% off for the holes of nine, which were mostly too light."}, "notes": ["A carrier's mass is the harmonic mean over directions.", "The distance to the next band is the least at one k-point, among the states within 0.1 eV of the edge.", "Coordinates of k are in the reciprocal axes of the conventional cell.", "The remaining notes are on the crystal's structure and ground state.", "The gap in r²SCAN+rVV10 is typically 20 to 30% too narrow, by our tests."], "caution": "The crystal's structure or ground state is in some doubt; see the notes after the results.", "structure": {"cell": {"a": 6.425, "c": 21.658}, "sites": [["As", "6c", 0, 0, 0.1943], ["Si", "6c", 0, 0, 0.447], ["Se", "18f", -0.0115, 0.3287, 0.5893]], "relaxed_in": "r²SCAN+rVV10", "starting_structure": "a guess, made by putting other elements into a known structure and scaling its cell"}, "values": {"electron_mass_mₑ": 0.56, "electron_masses_by_direction_mₑ": {"in the ab plane": 0.54, "along c": 0.59}, "electron_density_of_states_mass_mₑ": 1.8, "effective_density_of_conduction_states_at_300_K_per_cm3": 6.2e+19, "conduction_bottom_at": "near k = (0.3, 0.25, 0.2)", "distance_to_the_next_conduction_band_eV": 0.26, "hole_mass_mₑ": 0.7, "hole_masses_by_direction_mₑ": {"in the ab plane": 1.5, "along c": 0.34}, "hole_density_of_states_mass_mₑ": 1.7, "effective_density_of_valence_states_at_300_K_per_cm3": 5.4e+19, "valence_top_at": "near k = (0.05, 0.03, 1.49)", "distance_to_the_next_valence_band_eV": 1.03}, "ground_state": {"method": "r²SCAN+rVV10", "program": "dft", "energy_above_hull_meV_per_atom": 66, "magnetic_order": "none"}, "notes_on_the_results": {"notes": ["The remaining notes are on the crystal's structure and ground state.", "The crystal's relaxation moved far from the starting structure."]}, "run_times": {"this_property": ["r²SCAN+rVV10 single point with band energies, 2 runs (10 atoms, 50 k-points): 8 s (bands at 2 k-points) and 12 s (bands at 43 k-points) on 4 vCPUs (AMD EPYC).", "r²SCAN+rVV10 single point with band energies, 5 runs (10 atoms, 50 k-points): from 10 s (bands at 266 k-points) to 18 s (bands at 320 k-points) on 16 vCPUs (AMD EPYC), summing to 66 s.", "BoltzTraP2, band interpolation and Boltzmann transport (10 atoms, 4 bands, 800 irreducible k-points): 27 s on 4 vCPUs (Intel Xeon).", "Together these used 21 vCPU-minutes."]}}